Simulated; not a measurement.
{"property": "cleavage", "host": "SiC", "host_structure": "4H", "plane": "(1 0 -1 0)", "series": ["The cleavage of 4H-SiC", "The cleavage of 4H crystals on (1 0 -1 0)"], "definition": "The work of separation is the energy to part the crystal at a cut, per unit area, and so is the sum of the two new faces' energies. The rigid one moves the two sides apart with no atom relaxed, and the traction is its slope with the opening. The cut is the one with the lowest relaxed work that was found in the plane's own cell, and the lowest work also counts any wider cell that was searched. Griffith's toughness is the stress intensity at which a sharp mode-I crack on this plane releases the lowest work, by anisotropic elasticity in plane strain. It is given as a range over the directions of the crack's front. It leaves out lattice trapping and plastic flow, so a ductile metal's real toughness is far higher. The z axis is the plane's normal, so a slab's upper face is (1 0 -1 0).", "method": "r²SCAN in VASP 6.6.1 (a patched build), on 48 atoms that are 16.0 Å thick, in a cell of 3.08 × 10.07 Å, with about 12.5 Å of vacuum once they're apart. The learned potential PET-MAD ranked 21 cuts of the plane's own cell, and searched the lowest for other forms, in 184 relaxations from shakes and bursts of heat. It searched 3 doubled cells likewise, for reconstructions and stepped cuts, in 1017 more. r²SCAN then relaxed the starts that are listed, and every value and structure here is DFT's. No atom was added or removed, and a reconstruction of a longer period would be missed. Proposed forms in which a layer peels off were left out, since in a metastable crystal they begin another phase. So were clean faces on which the search's heat or hard shakes had put an atom on another element's site, or sunk one metal below another, which takes diffusion. The slab's middle, with 12 of its atoms, was held as in the crystal. The rest was relaxed on 16 k-points, and the energy is on 40 k-points, with Gaussian smearing of 0.1 eV and, where its faces differ, a dipole correction. A relaxation had that only if the slab has a gap and its two vacuum levels differ by over 1 eV. The closed cell has the same points in the plane, and its cut was opened by lengthening its third vector, with fewer points along that as it opens. All values are from plane waves to 600 eV and the PAW datasets Si and C_GW_new. Stresses were corrected for the basis's Pulay stress. Moments, parallel on each face, were tried on the atoms that lose bonds, in the rigid cut and in any low slab with a gap under 0.6 eV. A magnetic state is given if it's over 4 meV lower, so where moments are just setting in, a traction can be too high by a few per cent of the peak. PBEsol and r²SCAN+rVV10 repeated the key energies, and the traction at r²SCAN's peak, as single points on its structures, strained to their own lattices, but for r²SCAN+rVV10, which is on r²SCAN's. HSE06 repeated the relaxed work on the unstrained structures and 8 k-points, with r²SCAN's change to the finer mesh added. The other functionals had the starting moments of r²SCAN's magnetic states, and tried no others. Bader's charges are from critic2. Neighbours are listed out to 2.30 Å, or to 1.22 times the nearest one's distance if that is more, and gaps are those on the k-mesh. There is no spin–orbit coupling, zero-point motion or temperature.", "known_errors": "On the cases calculated so far, the main method missed its check against published measurements, most of them taken from abstracts or at second hand: Griffith's toughness was off by 31% (0.18 MPa√m) at the median of 37 measured planes of brittle crystals, and too low in 25, and the order was right in 92% of the pairs whose measurements differ by over 30%. The plane of lowest toughness was one that is seen to cleave most readily in 36 of 47 crystals. In a sample of planes, a finer k-mesh or a thicker slab moved the work by under 1%, but by 3% where a face reconstructs deeply. Single points in a second code, our DFT code, on the same structures gave most works within 2%, and all within about 4%. With dispersion a slab still attracts its images: twice the vacuum raised such functionals' works by up to 0.013 J/m², which is 3% of a layered crystal's. A harder search of the wider cells was then added wherever a wider form competes, except in metallic elements, but such a plane may have a still lower one. The traction is that of the cut of the lowest rigid work, and on the learned potential another cut's peak is over 10% lower in 4% of planes.", "doubts": ["Some of these results are doubtful; see the notes after them."], "rigid_work_of_separation_J_per_m2": {"r2SCAN": 7.58, "PBEsol": 7.34, "r2SCAN+rVV10": 8.03}, "relaxed_work_of_separation_J_per_m2": {"r2SCAN": 6.39, "PBEsol": 6.19, "r2SCAN+rVV10": 6.85, "HSE06": 6.58}, "agreement_on_the_lowest_work": "The methods span 0.66 J/m², or 10% of their mean size.", "peak_traction_GPa": {"r2SCAN": 56.3, "PBEsol": 54.5, "r2SCAN+rVV10": 57.2}, "agreement_on_the_traction": "The methods span 2.7 GPa, or 5% of their mean size.", "opening_at_the_peak_r2SCAN_ang": 0.54, "Griffith_toughness_r2SCAN_MPa_sqrt_m": [1.75, 1.8], "stiffness_along_the_normal_r2SCAN_GPa": 528, "cut": {"bonds_broken_in_the_cell": "4 Si–C of 1.88 Å", "outermost_atoms": "1 Si + 1 C on both faces", "gap_between_its_atomic_planes_ang": 0.89, "bonds_broken_per_nm2": 12.9, "rigid_work_per_broken_bond_r2SCAN_eV": 3.66}, "perfect_crystal_r2SCAN": {"space_group": "P6_3mc (186)", "conventional_cell_to_which_the_indices_refer": {"a_ang": 3.076, "c_ang": 10.073, "gamma": 120.0}, "gap_eV": 2.61, "atoms": [{"element": "Si", "neighbours_ang": "4 C at 1.887", "bader_charge_e": 2.76}, {"element": "C", "neighbours_ang": "3 Si at 1.882, 1 Si at 1.894", "bader_charge_e": -2.76}]}, "rigid_opening_r2SCAN": {"columns": ["opening_ang", "energy_J_per_m2", "traction_GPa", "gap_eV", "largest_moment_muB"], "rows": ["0 | 0.0 | -0.02 | 2.61 | –", "0.15 | 0.279 | 33.5 | 2.59 | –", "0.3 | 0.917 | 49.5 | 2.48 | –", "0.45 | 1.713 | 55.5 | 2.28 | –", "0.54 | 2.217 | 56.3 | 2.12 | –", "0.6 | 2.554 | 56.0 | 2.01 | –", "0.8 | 3.643 | 52.4 | 1.61 | –", "1.05 | 4.862 | 44.8 | 1.11 | –", "1.4 | 6.187 | 27.9 | 0.4 | 0.19", "1.9 | 7.237 | 11.9 | 0.0 | 0.32", "2.6 | 7.456 | 1.56 | 0.23 | 0.43", "3.6 | 7.536 | 0.4 | 0.5 | 0.44", "apart | 7.576 | – | 0.58 | 0.44"]}, "starts_on_the_coarser_mesh_r2SCAN": [{"start": "the rigid cut", "work_J_per_m2": 6.39, "ended": "as the one given"}, {"start": "the rigid cut", "cut": {"bonds_broken_in_the_cell": "5 Si–C of 1.88 Å, 1 Si–C of 1.89 Å", "outermost_atoms": "1 Si on the upper face and 1 C on the lower", "shape": "it shares one atomic plane's atoms between the sides"}, "work_J_per_m2": 7.99}, {"start": "the rigid cut", "cut": {"bonds_broken_in_the_cell": "6 Si–C of 1.88 Å", "outermost_atoms": "1 Si + 1 C on the upper face and 2 Si + 2 C on the lower", "gap_between_its_atomic_planes_ang": 0.89}, "work_J_per_m2": 8.99}, {"start": "the potential's lowest", "cut": {"bonds_broken_in_the_cell": "6 Si–C of 1.88 Å", "outermost_atoms": "1 Si + 1 C on the upper face and 2 Si + 2 C on the lower", "gap_between_its_atomic_planes_ang": 0.89}, "work_J_per_m2": 8.13}, {"start": "a shake of the best", "work_J_per_m2": 6.39}], "relaxed_slab_r2SCAN": {"slab_gap_eV": 0.91, "ionisation_energy_of_the_highest_filled_level_which_may_be_a_surface_state_eV": 5.23, "outermost_atoms_of_either_face": [{"element": "C", "depth_ang": 0.0, "moved_outwards_ang": -0.12, "moved_sideways_ang": 0.08, "neighbours_ang": "1 Si at 1.716, 2 Si at 1.834", "bader_charge_e": -2.47}, {"element": "Si", "depth_ang": 0.06, "moved_outwards_ang": -0.18, "moved_sideways_ang": 0.1, "neighbours_ang": "1 C at 1.716, 2 C at 1.853", "bader_charge_e": 2.44}, {"element": "Si", "depth_ang": 0.63, "moved_outwards_ang": 0.13, "moved_sideways_ang": 0.07, "neighbours_ang": "2 C at 1.834, 1 C at 1.847, 1 C at 2.006", "bader_charge_e": 2.78}, {"element": "C", "depth_ang": 0.63, "moved_outwards_ang": 0.14, "moved_sideways_ang": 0.13, "neighbours_ang": "3 Si at 1.856, 1 Si at 2.071", "bader_charge_e": -2.68}, {"element": "C", "depth_ang": 0.81, "moved_outwards_ang": -0.05, "moved_sideways_ang": 0.02, "neighbours_ang": "2 Si at 1.813, 1 Si at 1.847", "bader_charge_e": -2.47}], "structure": {"cell_ang": [[3.076, 0.0, 0.0], [0.0, 10.073, 0.0], [0.0, 0.0, 27.6]], "atoms_ang": ["Si 0.000 -7.656 6.432", "C 0.000 -9.371 6.375", "Si 1.538 -0.070 7.009", "Si 1.538 -4.953 7.282", "C 1.538 -1.908 7.186", "C 1.538 -6.794 7.002", "Si 0.000 -2.462 7.970", "C 0.000 -4.368 8.053", "Si 1.538 -7.593 8.913", "C 1.538 -9.459 8.895", "Si 3.076 -0.006 9.781", "Si 3.076 -5.037 9.839", "C 3.076 -1.891 9.811", "C 3.076 -6.918 9.773", "Si 1.538 -2.495 10.681", "C 1.538 -4.407 10.694", "Si 3.076 -7.569 11.580", "C 3.076 -9.449 11.578", "Si 4.615 0.001 12.467", "Si 4.615 -5.035 12.467", "C 4.615 -1.886 12.467", "C 4.615 -6.923 12.467", "Si 3.076 -2.517 13.355", "C 3.076 -4.412 13.355", "Si 4.615 -7.554 14.243", "C 4.615 -9.448 14.243", "Si 6.153 0.001 15.131", "Si 6.153 -5.035 15.131", "C 6.153 -1.886 15.131", "C 6.153 -6.923 15.131", "Si 4.615 -2.532 16.017", "C 4.615 -4.413 16.020", "Si 6.153 -7.532 16.917", "C 6.153 -9.443 16.904", "Si 7.691 0.000 17.758", "Si 7.691 -5.043 17.816", "C 7.691 -1.882 17.825", "C 7.691 -6.928 17.786", "Si 6.153 -2.556 18.685", "C 6.153 -4.423 18.703", "Si 7.691 -7.499 19.628", "C 7.691 -9.404 19.545", "Si 9.229 0.083 20.316", "Si 9.229 -5.107 20.589", "C 9.229 -1.757 20.595", "C 9.229 -6.945 20.412", "Si 7.691 -2.619 21.165", "C 7.691 -4.334 21.223"]}}, "notes_on_the_results": {"doubts": ["From either of two starts, a single point for PBEsol's value kept under half the moments of the state that it repeats, so it may be another magnetic state's."]}, "run_times": ["r²SCAN relaxation of the crystal, in VASP (8 atoms): 276 s on 16 vCPUs (AMD EPYC).", "a search of cuts and their faces on the learned potential PET-MAD (48 atoms): 702 s on 16 vCPUs (AMD EPYC).", "r²SCAN relaxation of a slab, in VASP, 4 runs (48 atoms): 1,047 to 5,177 s each on 32 vCPUs (AMD EPYC, Intel Xeon).", "r²SCAN relaxation of a slab, from a shake, in VASP (48 atoms): 1,995 s on 32 vCPUs (AMD EPYC).", "r²SCAN single point of a slab, in VASP, 6 runs (48 atoms): 252 to 1,120 s each on 32 vCPUs (AMD EPYC, Intel Xeon).", "r²SCAN single point of the closed cell, in VASP, 2 runs (48 atoms): 66 to 282 s each on 32 vCPUs (AMD EPYC, Intel Xeon).", "r²SCAN single point of a partly opened cut, in VASP, 11 runs (48 atoms): 402 to 5,990 s each on 32 vCPUs (AMD EPYC, Intel Xeon).", "PBEsol relaxation of the crystal, in VASP (8 atoms): 67 s on 16 vCPUs (AMD EPYC).", "PBEsol single point of the closed cell, in VASP (48 atoms): 310 s on 32 vCPUs (AMD EPYC).", "PBEsol single point of a slab, in VASP, 3 runs (48 atoms): 412 to 3,263 s each on 32 vCPUs (AMD EPYC).", "PBEsol single point of a partly opened cut, in VASP (48 atoms): 192 s on 32 vCPUs (AMD EPYC).", "r²SCAN+rVV10 single point of the closed cell, in VASP (48 atoms): 328 s on 32 vCPUs (AMD EPYC).", "r²SCAN+rVV10 single point of a slab, in VASP, 3 runs (48 atoms): 1,466 to 2,318 s each on 32 vCPUs (AMD EPYC).", "r²SCAN+rVV10 single point of a partly opened cut, in VASP (48 atoms): 607 s on 32 vCPUs (Intel Xeon).", "HSE06 single point of the closed cell, in VASP (48 atoms): 802 s on 32 vCPUs (AMD EPYC).", "HSE06 single point of a slab, in VASP (48 atoms): 1,325 s on 32 vCPUs (AMD EPYC).", "a search of faces in a wider cell on the learned potential PET-MAD, 4 runs (96 atoms): 2,297 to 3,452 s each on 16 vCPUs (AMD EPYC, Intel Xeon).", "r²SCAN phonons and stiffness of the unstrained crystal, in VASP (32 atoms): 1,059 s on 32 vCPUs (Intel Xeon)."]}